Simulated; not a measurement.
{"material": "Fm-3m HfO₂(111) on Pbam PbZrO₃(011)", "family": "junctions of semiconductors and insulators", "design": {"substrate": "PbZrO3", "film": "HfO2 Fm-3m", "fit": 1}, "method": "One abrupt interface between two stoichiometric slabs in vacuum, at 0 K, with the film strained to the substrate. Indices are on the axes of each space group's standard setting. Each crystal was relaxed beforehand in r²SCAN+rVV10 in VASP. The learned potential PET-MAD ranked its faces and endings, and with D3 chose the arrangement, and but for magnetic metals and some other magnets set the film's thinning and inner displacements and each slab's far face, which DFT holds as they are. r²SCAN+rVV10 in our DFT code (PAW, 480 eV, dipole correction) relaxed up to 6 Å on each side of the interface, and the same atoms of each slab alone, for up to three pairs of endings. The values are those of the pair with the highest work of separation less the cost of its two cuts, which is the potential's less what the bare slabs gain in DFT. Band edges are those of the unstrained bulk crystals in HSE06, plus any spin–orbit shift from r²SCAN in VASP, lined up by the atoms' potentials in each slab's middle, and followed to the interface along any field there.", "check_against_measurements": {"summary": "The valence offsets were compared with published measurements on 103 pairs, whatever face was measured, and the conduction offsets on 40, many of them derived from measured gaps. They were 0.91 and 0.93 eV off (root mean square). Half of the valence offsets were within 0.38 eV, but 19 missed by over 1 eV, and the worst by 3.9 eV. Sorted afterwards, those with a face that is said to be made neutral by a partly filled plane, or with a warning of a field, did no better than predicting no change, and those with a gap of over 6 eV were about 1.2 eV off. The work and the dipole are unchecked. About a fifth of the library was added after this comparison: most of its magnets, ordered alloys and semimetals, every crystal of over 24 atoms, and those with Pr, Nd or a noble gas.", "properties": {"valence offset": {"bar": "missed, with a mean error in a change of 0.92 eV, against a bar of 0.35 and 1.76 for predicting no change", "least_change_taken_as_resolved": "0.95 eV"}, "conduction offset": {"bar": "missed, with a mean error in a change of 0.70 eV, against a bar of 0.35 and 1.42 for predicting no change", "least_change_taken_as_resolved": "0.95 eV"}}}, "known_limit": "Our DFT code often warns that a k-mesh, which is shifted off Γ, lacks the crystal's symmetry. For 107 bulk crystals with that warning, the HSE06 gaps were within 0.1 eV of VASP's. Its effect on the slabs is untested.", "warnings": ["Only those faces of PbZrO₃ that have small cells were tried, so it may have one of lower energy.", "Nothing tests how far the two crystals would react in time, or whether this interface could be grown. Other faces, endings or oxygen contents can give very different values."], "caution": "Some of these results are doubtful; see the notes after them.", "substrate": {"formula": "PbZrO3", "space_group": "Pbam", "lattice_lengths_A": [5.88, 11.804, 8.193], "face": "(011)", "cells_in_the_ending": 1, "outer_planes_before_relaxing": "O, O at 0.4 Å, Pb₂Zr₂O at 1.1 Å, O at 1.4 Å (the cut goes through a plane of O₂, and leaves it partly filled, with O)", "on_the_relaxed_bare_face": "each element's outermost atom lies at a depth of 0.0 Å for O, 0.8 Å for Pb and 1.5 Å for Zr", "hse06_gap_eV": 3.53, "r2scan_rvv10_gap_without_spin_orbit_coupling_eV": 3.12, "spin_orbit_coupling_included": true, "bare_ionisation_energy_eV": 6.68, "bare_electron_affinity_eV": 3.15}, "film": {"formula": "HfO2", "space_group": "Fm-3m", "lattice_lengths_A": [5.038, 5.038, 5.038], "face": "(111)", "cells_in_the_ending": 1, "outer_planes_before_relaxing": "O, Hf at 0.7 Å, O at 1.5 Å, O at 2.9 Å", "on_the_relaxed_bare_face": "each element's outermost atom lies at a depth of 0.0 Å for O and 0.8 Å for Hf", "note": "The lattice lengths are the unstrained crystal's, and the bare levels the strained film's.", "hse06_gap_eV": 5.43, "r2scan_rvv10_gap_without_spin_orbit_coupling_eV": 4.29, "spin_orbit_coupling_included": true, "bare_ionisation_energy_eV": 8.0, "bare_electron_affinity_eV": 2.57}, "fit": "8 cells of HfO₂(111) on 1 of PbZrO₃(011), with [1-21] along [100], in 84.5 Å² and 288 atoms; the film is strained by +0.8% and −4.7% in the plane and +2.6% along its normal", "values": {"valence_offset_eV": -1.24, "conduction_offset_eV": 0.66, "work_of_separation_J_per_m2": 1.37, "shortest_distance_across_A": 1.96, "interface_dipole_eV": 0.08, "alignment": "straddling (type I), with the lower conduction edge in PbZrO₃ and the higher valence edge in PbZrO₃"}, "standard_errors": {}, "definitions": {"valence_offset_eV": "The film's valence edge less the substrate's.", "conduction_offset_eV": "The film's conduction edge less the substrate's.", "work_of_separation_J_per_m2": "The energy to part the interface into two relaxed slabs, with the film still strained.", "shortest_distance_across_A": "The shortest distance between an atom of the substrate and one of the film.", "interface_dipole_eV": "How far joining raises the film's levels against the substrate's, from where a common vacuum level puts them."}, "search": ["the learned potential PET-MAD, with D3's dispersion, relaxed 32 placings, and has a work of separation of 1.43 J/m² for this one", "PbZrO₃ ends, before relaxing and in one cell of its face, in O, O at 0.4 Å, Pb₂Zr₂O at 1.1 Å, O at 1.4 Å (the cut goes through a plane of O₂, and leaves it partly filled, with O)", "HfO₂ ends, before relaxing and in one cell of its face, in O, Hf at 0.7 Å, O at 1.5 Å, O at 2.9 Å"], "other_endings": [], "bonding": "shortest distance across 1.96 Å (Hf–O, the film's atom first); contacts within 1.17 times their covalent radii and 0.7 Å of both atoms' shortest: Hf–O 2.4 per nm² at 1.96–1.97 Å, O–Zr 2.4 per nm² at 2.13–2.14 Å", "structure": {"cell_A": [[5.88, 0.0, 0.0], [0.0, 14.369, 0.0], [0.0, 0.0, 56.0]], "symbols": "O O O Pb Zr Zr Pb O O O O O O Pb Zr Zr Pb O O O O O O Pb Zr Zr Pb O O O O O O Pb Zr Zr Pb O O O O O O Pb Zr Zr Pb O O O O O O Pb Zr Zr Pb O O O O O O Pb Zr Zr Pb O O O O O O Pb Zr Zr Pb O O O O O O Pb Zr Zr Pb O O O O O O Pb Zr Zr Pb O O O O O O Pb Zr Zr Pb O O O O O O Pb Zr Zr Pb O O O O Hf O O Hf O O Hf O O Hf O O Hf O O Hf O O Hf O O Hf O O Hf O O Hf O O Hf O O Hf O O Hf O O Hf O O Hf O O Hf O O Hf O O Hf O O Hf O O Hf O O Hf O O Hf O O Hf O O Hf O O Hf O O Hf O O Hf O O Hf O O Hf O O Hf O O Hf O O Hf O O Hf O O Hf O O Hf O O Hf O O Hf O O Hf O O Hf O O Hf O O Hf O O Hf O O Hf O O Hf O O Hf O O Hf O O Hf O O Hf O O Hf O O Hf O O Hf O O Hf O O Hf O O Hf O O Hf O O Hf O", "substrate_atoms": 120, "positions_from_the_learned_potential_A": [[1.96, 10.78, 7.14], [0.89, 3.33, 7.45], [4.57, 1.22, 8.56], [2.0, 8.69, 7.88], [1.45, 4.72, 8.71], [1.52, 11.81, 8.71], [0.79, 1.23, 7.89], [4.01, 8.55, 8.79], [3.12, 5.75, 8.76], [0.09, 5.98, 9.29], [2.85, 13.03, 9.45], [5.7, 12.73, 9.14], [1.38, 10.15, 9.84], [4.3, 3.12, 10.07], [4.31, 6.91, 9.98], [4.43, 14.15, 10.0], [4.56, 10.31, 10.25], [1.88, 3.51, 10.25], [0.41, 0.81, 10.65], [3.37, 1.28, 11.09], [2.67, 7.77, 11.19], [5.53, 8.26, 11.21], [4.08, 5.46, 11.61], [1.14, 13.05, 11.87], [1.47, 9.3, 11.8], [1.48, 2.12, 11.77], [1.73, 5.79, 11.92], [4.64, 13.19, 11.96], [0.06, 10.75, 12.4], [3.02, 10.55, 12.42], [5.81, 3.18, 12.64], [2.87, 3.15, 13.04], [1.62, 0.63, 13.25], [4.65, 8.09, 13.44], [4.36, 11.72, 13.46], [4.46, 4.53, 13.46], [4.13, 0.97, 13.48], [1.18, 8.43, 13.67], [2.76, 5.79, 14.01], [5.7, 6.01, 14.17], [0.18, 12.67, 14.44], [3.12, 12.9, 14.6], [4.7, 10.26, 14.94], [1.75, 3.35, 15.13], [1.42, 14.15, 15.15], [1.52, 6.97, 15.15], [1.23, 10.59, 15.17], [4.26, 3.68, 15.36], [2.94, 1.21, 15.67], [0.0, 1.1, 15.84], [2.94, 8.07, 16.14], [0.0, 7.95, 16.31], [1.32, 5.48, 16.61], [4.17, 12.94, 16.8], [4.46, 2.2, 16.82], [4.36, 9.38, 16.83], [4.69, 5.82, 16.84], [1.76, 13.28, 17.04], [0.18, 10.64, 17.38], [3.12, 10.86, 17.53], [2.76, 3.15, 17.81], [5.7, 3.38, 17.96], [4.12, 0.73, 18.3], [1.19, 8.2, 18.5], [1.52, 4.63, 18.51], [1.42, 11.82, 18.52], [1.71, 1.07, 18.54], [4.56, 8.53, 18.73], [0.0, 6.06, 19.03], [2.94, 5.94, 19.2], [0.0, 12.92, 19.5], [2.94, 12.8, 19.67], [1.62, 10.33, 19.98], [4.65, 3.42, 20.17], [4.36, 7.05, 20.19], [4.46, 14.23, 20.19], [4.13, 10.66, 20.21], [1.18, 3.76, 20.4], [2.76, 1.12, 20.74], [5.7, 1.34, 20.9], [0.18, 8.0, 21.17], [3.12, 8.23, 21.33], [4.7, 5.58, 21.67], [1.75, 13.05, 21.86], [1.42, 9.48, 21.88], [1.52, 2.3, 21.88], [1.23, 5.92, 21.9], [4.26, 13.36, 22.04], [2.98, 10.88, 22.37], [0.01, 10.79, 22.58], [2.81, 3.53, 22.86], [5.77, 3.22, 22.92], [1.3, 0.86, 23.37], [4.11, 8.26, 23.48], [4.46, 11.89, 23.54], [4.42, 4.64, 23.53], [4.79, 1.0, 23.51], [1.75, 8.53, 23.68], [0.28, 5.78, 24.22], [3.22, 6.25, 24.14], [2.71, 12.89, 24.33], [5.71, 13.17, 24.43], [4.16, 10.76, 25.35], [1.57, 3.74, 25.34], [1.57, 14.32, 25.3], [1.55, 7.15, 25.3], [1.7, 11.02, 25.42], [4.06, 3.73, 25.44], [5.82, 1.16, 25.94], [2.83, 1.3, 26.12], [5.85, 8.15, 26.12], [2.85, 8.42, 26.29], [2.02, 5.62, 26.56], [4.82, 12.91, 26.81], [4.47, 2.2, 26.85], [4.51, 9.31, 26.88], [4.35, 5.77, 26.77], [1.25, 12.94, 26.73], [5.42, 10.92, 27.81], [5.45, 3.78, 27.74], [1.04, 2.0, 48.86], [2.96, 2.0, 48.02], [2.03, 3.79, 47.25], [2.91, 2.0, 45.85], [1.95, 3.8, 45.07], [0.98, 2.0, 44.31], [1.87, 3.8, 42.84], [0.91, 2.0, 42.08], [2.89, 2.0, 41.31], [0.89, 2.0, 39.86], [2.87, 2.0, 39.1], [1.91, 3.8, 38.33], [2.85, 2.0, 36.88], [1.89, 3.8, 36.11], [0.93, 2.0, 35.34], [1.9, 3.83, 33.96], [0.83, 2.04, 33.24], [2.59, 2.14, 32.21], [0.55, 2.13, 30.45], [2.66, 2.02, 30.12], [1.97, 3.89, 29.28], [1.04, 5.59, 48.86], [2.96, 5.59, 48.02], [2.03, 7.39, 47.25], [2.91, 5.59, 45.85], [1.95, 7.39, 45.07], [0.98, 5.59, 44.31], [1.87, 7.39, 42.84], [0.91, 5.59, 42.08], [2.89, 5.59, 41.31], [0.89, 5.59, 39.86], [2.87, 5.59, 39.1], [1.91, 7.39, 38.33], [2.85, 5.59, 36.88], [1.89, 7.39, 36.11], [0.93, 5.59, 35.34], [1.88, 7.37, 33.88], [0.84, 5.54, 33.13], [2.73, 5.48, 32.2], [0.58, 5.52, 30.8], [2.68, 5.63, 30.14], [1.74, 7.33, 29.4], [3.98, 3.8, 48.86], [0.02, 3.79, 48.02], [4.97, 5.59, 47.25], [5.85, 3.8, 45.85], [4.89, 5.59, 45.07], [3.92, 3.8, 44.31], [4.81, 5.59, 42.84], [3.85, 3.8, 42.08], [5.83, 3.8, 41.31], [3.83, 3.8, 39.86], [5.81, 3.8, 39.1], [4.85, 5.59, 38.33], [5.79, 3.8, 36.88], [4.83, 5.59, 36.11], [3.87, 3.8, 35.34], [4.7, 5.65, 33.78], [3.8, 3.77, 32.99], [5.82, 3.76, 32.57], [3.98, 3.66, 30.8], [5.72, 3.92, 29.69], [4.51, 5.81, 29.2], [1.04, 9.18, 48.86], [2.96, 9.18, 48.02], [2.03, 10.98, 47.25], [2.91, 9.18, 45.85], [1.95, 10.98, 45.07], [0.98, 9.18, 44.31], [1.87, 10.98, 42.84], [0.91, 9.19, 42.08], [2.89, 9.18, 41.31], [0.89, 9.18, 39.86], [2.87, 9.19, 39.1], [1.91, 10.98, 38.33], [2.85, 9.18, 36.88], [1.89, 10.98, 36.11], [0.93, 9.18, 35.34], [1.91, 11.02, 33.95], [0.83, 9.22, 33.23], [2.6, 9.31, 32.22], [0.56, 9.3, 30.5], [2.67, 9.18, 30.13], [1.98, 11.07, 29.29], [3.98, 7.39, 48.86], [0.02, 7.38, 48.02], [4.97, 9.18, 47.25], [5.85, 7.39, 45.85], [4.89, 9.18, 45.07], [3.92, 7.39, 44.31], [4.81, 9.18, 42.84], [3.85, 7.39, 42.08], [5.83, 7.39, 41.31], [3.83, 7.39, 39.86], [5.81, 7.39, 39.1], [4.85, 9.18, 38.33], [5.79, 7.39, 36.88], [4.83, 9.19, 36.11], [3.87, 7.39, 35.34], [4.65, 9.13, 33.82], [3.79, 7.38, 33.12], [0.02, 7.46, 32.29], [3.71, 7.47, 31.04], [5.63, 7.4, 30.17], [4.32, 8.72, 28.89], [1.04, 12.78, 48.86], [2.96, 12.77, 48.02], [2.03, 0.2, 47.25], [2.91, 12.78, 45.85], [1.95, 0.2, 45.07], [0.98, 12.78, 44.31], [1.87, 0.2, 42.84], [0.91, 12.78, 42.08], [2.89, 12.78, 41.31], [0.89, 12.78, 39.86], [2.87, 12.78, 39.1], [1.91, 0.2, 38.33], [2.85, 12.78, 36.88], [1.89, 0.2, 36.11], [0.93, 12.78, 35.34], [1.89, 0.18, 33.88], [0.85, 12.73, 33.12], [2.77, 12.68, 32.19], [0.62, 12.72, 30.84], [2.71, 12.83, 30.13], [1.75, 0.15, 29.41], [3.98, 10.98, 48.86], [0.02, 10.98, 48.02], [4.97, 12.78, 47.25], [5.85, 10.98, 45.85], [4.89, 12.78, 45.07], [3.92, 10.98, 44.31], [4.81, 12.78, 42.84], [3.85, 10.98, 42.08], [5.83, 10.98, 41.31], [3.83, 10.98, 39.86], [5.81, 10.98, 39.1], [4.85, 12.78, 38.33], [5.79, 10.98, 36.88], [4.83, 12.78, 36.11], [3.87, 10.98, 35.34], [4.72, 12.84, 33.78], [3.81, 10.95, 33.0], [5.83, 10.94, 32.56], [3.98, 10.83, 30.81], [5.75, 11.1, 29.77], [4.57, 13.0, 29.25], [3.98, 0.2, 48.86], [0.02, 0.2, 48.02], [4.97, 2.0, 47.25], [5.85, 0.2, 45.85], [4.89, 2.0, 45.07], [3.92, 0.2, 44.31], [4.81, 2.0, 42.84], [3.85, 0.2, 42.08], [5.83, 0.2, 41.31], [3.83, 0.2, 39.86], [5.81, 0.2, 39.1], [4.85, 2.0, 38.33], [5.79, 0.2, 36.88], [4.83, 2.0, 36.11], [3.87, 0.2, 35.34], [4.64, 1.94, 33.82], [3.8, 0.19, 33.12], [0.02, 0.29, 32.29], [3.73, 0.31, 31.04], [5.65, 0.22, 30.19], [4.29, 1.58, 28.84]], "relaxed_positions_A": [[1.96, 10.78, 7.14], [0.89, 3.33, 7.45], [4.57, 1.22, 8.56], [2.0, 8.69, 7.88], [1.45, 4.72, 8.71], [1.52, 11.81, 8.71], [0.79, 1.23, 7.89], [4.01, 8.55, 8.79], [3.12, 5.75, 8.76], [0.09, 5.98, 9.29], [2.85, 13.03, 9.45], [5.7, 12.73, 9.14], [1.38, 10.15, 9.84], [4.3, 3.12, 10.07], [4.31, 6.91, 9.98], [4.43, 14.15, 10.0], [4.56, 10.31, 10.25], [1.88, 3.51, 10.25], [0.41, 0.81, 10.65], [3.37, 1.28, 11.09], [2.67, 7.77, 11.19], [5.53, 8.26, 11.21], [4.08, 5.46, 11.61], [1.14, 13.05, 11.87], [1.47, 9.3, 11.8], [1.48, 2.12, 11.77], [1.73, 5.79, 11.92], [4.64, 13.19, 11.96], [0.06, 10.75, 12.4], [3.02, 10.55, 12.42], [5.81, 3.18, 12.64], [2.87, 3.15, 13.04], [1.62, 0.63, 13.25], [4.65, 8.09, 13.44], [4.36, 11.72, 13.46], [4.46, 4.53, 13.46], [4.13, 0.97, 13.48], [1.18, 8.43, 13.67], [2.76, 5.79, 14.01], [5.7, 6.01, 14.17], [0.18, 12.67, 14.44], [3.12, 12.9, 14.6], [4.7, 10.26, 14.94], [1.75, 3.35, 15.13], [1.42, 14.15, 15.15], [1.52, 6.97, 15.15], [1.23, 10.59, 15.17], [4.26, 3.68, 15.36], [2.94, 1.21, 15.67], [0.0, 1.1, 15.84], [2.94, 8.07, 16.14], [0.0, 7.95, 16.31], [1.32, 5.48, 16.61], [4.17, 12.94, 16.8], [4.46, 2.2, 16.82], [4.36, 9.38, 16.83], [4.69, 5.82, 16.84], [1.76, 13.28, 17.04], [0.18, 10.64, 17.38], [3.12, 10.86, 17.53], [2.76, 3.15, 17.81], [5.7, 3.38, 17.96], [4.12, 0.73, 18.3], [1.19, 8.2, 18.5], [1.52, 4.63, 18.51], [1.42, 11.82, 18.52], [1.71, 1.07, 18.54], [4.56, 8.53, 18.73], [0.0, 6.06, 19.03], [2.94, 5.94, 19.2], [0.0, 12.92, 19.5], [2.94, 12.8, 19.67], [1.62, 10.33, 19.98], [4.65, 3.42, 20.17], [4.36, 7.05, 20.19], [4.46, 14.23, 20.19], [4.13, 10.66, 20.21], [1.18, 3.76, 20.4], [2.76, 1.12, 20.74], [5.7, 1.34, 20.9], [0.18, 8.0, 21.17], [3.12, 8.23, 21.33], [4.7, 5.58, 21.67], [1.75, 13.05, 21.86], [1.42, 9.48, 21.88], [1.52, 2.3, 21.88], [1.23, 5.92, 21.9], [4.27, 13.36, 22.06], [2.97, 10.88, 22.4], [0.02, 10.79, 22.6], [2.79, 3.54, 22.89], [5.76, 3.22, 22.92], [1.28, 0.87, 23.39], [4.11, 8.26, 23.46], [4.46, 11.88, 23.53], [4.42, 4.64, 23.52], [4.79, 1.0, 23.49], [1.75, 8.52, 23.69], [0.27, 5.77, 24.25], [3.25, 6.26, 24.18], [2.72, 12.91, 24.35], [5.72, 13.16, 24.46], [4.15, 10.78, 25.37], [1.55, 3.76, 25.32], [1.58, 14.34, 25.31], [1.55, 7.15, 25.3], [1.68, 11.05, 25.38], [4.07, 3.74, 25.44], [5.79, 1.16, 25.95], [2.79, 1.33, 26.18], [5.85, 8.16, 26.13], [2.85, 8.42, 26.32], [2.03, 5.63, 26.57], [4.81, 12.93, 26.76], [4.46, 2.21, 26.85], [4.51, 9.32, 26.87], [4.34, 5.79, 26.72], [1.23, 12.95, 26.74], [5.4, 10.93, 27.83], [5.45, 3.78, 27.76], [1.04, 2.01, 48.86], [2.95, 2.01, 48.02], [2.02, 3.8, 47.25], [2.91, 2.01, 45.85], [1.95, 3.8, 45.08], [0.98, 2.01, 44.31], [1.87, 3.81, 42.85], [0.91, 2.01, 42.08], [2.89, 2.01, 41.32], [0.89, 2.01, 39.86], [2.87, 2.01, 39.1], [1.91, 3.81, 38.33], [2.85, 2.01, 36.88], [1.89, 3.81, 36.12], [0.93, 2.01, 35.35], [1.9, 3.83, 33.96], [0.81, 2.05, 33.23], [2.58, 2.14, 32.22], [0.53, 2.14, 30.51], [2.65, 2.03, 30.13], [1.96, 3.89, 29.29], [1.04, 5.6, 48.86], [2.95, 5.6, 48.02], [2.02, 7.4, 47.25], [2.91, 5.6, 45.85], [1.95, 7.4, 45.08], [0.98, 5.6, 44.31], [1.87, 7.4, 42.85], [0.91, 5.6, 42.08], [2.89, 5.6, 41.32], [0.89, 5.6, 39.86], [2.87, 5.6, 39.1], [1.91, 7.4, 38.33], [2.85, 5.6, 36.88], [1.89, 7.4, 36.12], [0.93, 5.6, 35.35], [1.87, 7.38, 33.9], [0.82, 5.56, 33.11], [2.72, 5.5, 32.2], [0.57, 5.53, 30.82], [2.67, 5.64, 30.13], [1.72, 7.35, 29.42], [3.98, 3.81, 48.86], [0.01, 3.8, 48.02], [4.96, 5.6, 47.25], [5.85, 3.8, 45.85], [4.89, 5.6, 45.08], [3.92, 3.8, 44.31], [4.81, 5.6, 42.85], [3.85, 3.81, 42.08], [5.83, 3.81, 41.32], [3.83, 3.81, 39.86], [5.81, 3.81, 39.1], [4.85, 5.6, 38.33], [5.79, 3.81, 36.88], [4.83, 5.6, 36.12], [3.87, 3.81, 35.35], [4.69, 5.66, 33.8], [3.78, 3.78, 32.99], [5.81, 3.77, 32.59], [3.96, 3.67, 30.82], [5.71, 3.92, 29.7], [4.5, 5.81, 29.21], [1.04, 9.19, 48.86], [2.95, 9.19, 48.02], [2.02, 10.99, 47.25], [2.91, 9.19, 45.85], [1.95, 10.99, 45.08], [0.98, 9.19, 44.31], [1.87, 10.99, 42.85], [0.91, 9.19, 42.08], [2.89, 9.19, 41.32], [0.89, 9.19, 39.86], [2.87, 9.19, 39.1], [1.91, 10.99, 38.33], [2.85, 9.19, 36.88], [1.89, 10.99, 36.12], [0.93, 9.19, 35.35], [1.9, 11.02, 33.96], [0.81, 9.23, 33.21], [2.6, 9.31, 32.23], [0.55, 9.31, 30.54], [2.66, 9.19, 30.13], [1.97, 11.07, 29.31], [3.98, 7.4, 48.86], [0.01, 7.39, 48.02], [4.96, 9.19, 47.25], [5.85, 7.4, 45.85], [4.89, 9.19, 45.08], [3.92, 7.4, 44.31], [4.81, 9.19, 42.85], [3.85, 7.4, 42.08], [5.83, 7.4, 41.32], [3.83, 7.4, 39.86], [5.81, 7.4, 39.1], [4.85, 9.19, 38.33], [5.79, 7.4, 36.88], [4.83, 9.19, 36.12], [3.87, 7.4, 35.35], [4.64, 9.14, 33.83], [3.78, 7.39, 33.12], [0.0, 7.46, 32.3], [3.7, 7.48, 31.05], [5.61, 7.41, 30.17], [4.32, 8.74, 28.92], [1.04, 12.79, 48.86], [2.95, 12.78, 48.02], [2.02, 0.21, 47.25], [2.91, 12.78, 45.85], [1.95, 0.21, 45.08], [0.98, 12.79, 44.31], [1.87, 0.21, 42.85], [0.91, 12.79, 42.08], [2.89, 12.79, 41.32], [0.89, 12.79, 39.86], [2.87, 12.79, 39.1], [1.91, 0.21, 38.33], [2.85, 12.79, 36.88], [1.89, 0.21, 36.12], [0.93, 12.79, 35.35], [1.88, 0.19, 33.9], [0.84, 12.74, 33.11], [2.75, 12.69, 32.2], [0.6, 12.73, 30.85], [2.69, 12.84, 30.12], [1.73, 0.17, 29.43], [3.98, 10.99, 48.86], [0.01, 10.99, 48.02], [4.96, 12.78, 47.25], [5.85, 10.99, 45.85], [4.89, 12.78, 45.08], [3.92, 10.99, 44.31], [4.81, 12.79, 42.85], [3.85, 10.99, 42.08], [5.83, 10.99, 41.32], [3.83, 10.99, 39.86], [5.81, 10.99, 39.1], [4.85, 12.79, 38.33], [5.79, 10.99, 36.88], [4.83, 12.79, 36.12], [3.87, 10.99, 35.35], [4.7, 12.84, 33.8], [3.79, 10.97, 32.99], [5.81, 10.96, 32.58], [3.96, 10.84, 30.83], [5.73, 11.11, 29.76], [4.55, 13.01, 29.26], [3.98, 0.21, 48.86], [0.01, 0.21, 48.02], [4.96, 2.01, 47.25], [5.85, 0.21, 45.85], [4.89, 2.01, 45.08], [3.92, 0.21, 44.31], [4.81, 2.01, 42.85], [3.85, 0.21, 42.08], [5.83, 0.21, 41.32], [3.83, 0.21, 39.86], [5.81, 0.21, 39.1], [4.85, 2.01, 38.33], [5.79, 0.21, 36.88], [4.83, 2.01, 36.12], [3.87, 0.21, 35.35], [4.63, 1.96, 33.83], [3.78, 0.2, 33.12], [0.01, 0.28, 32.31], [3.72, 0.32, 31.05], [5.63, 0.24, 30.19], [4.3, 1.59, 28.88]], "largest_force_eV_per_A": 0.046}, "notes_on_the_results": {"warnings": ["PbZrO₃'s bare levels, and so the dipole, are those of its partly filled plane, and may be far from a real surface's. So may the line-up, where the crystals hardly bond.", "The joined cell has rearranged, moving an atom of O in PbZrO₃ by 2.4 Å, and another search could end elsewhere."]}, "run_times": ["structure search with the learned potential PET-MAD and D3 (288 atoms): 610 s on 16 vCPUs (Intel Xeon).", "r²SCAN+rVV10 potentials and edges of a bulk crystal in our DFT code, 2 runs (3 to 40 atoms): 7 to 16 s each on 16 vCPUs (Intel Xeon).", "HSE06 band edges of a bulk crystal in our DFT code (40 atoms): 50 s on 60 vCPUs (AMD EPYC).", "HSE06 band edges of a bulk crystal in our DFT code (3 atoms): 8 s on 16 vCPUs (Intel Xeon).", "r²SCAN+rVV10 relaxation of a slab in our DFT code (288 atoms): 976 s on 60 vCPUs (AMD EPYC).", "r²SCAN+rVV10 single point of a slab in our DFT code (288 atoms): 262 s on 60 vCPUs (AMD EPYC).", "r²SCAN+rVV10 relaxation of a slab in our DFT code, 2 runs (120 to 168 atoms): 123 to 185 s each on 16 vCPUs (AMD EPYC, Intel Xeon).", "r²SCAN+rVV10 single point of a slab in our DFT code, 2 runs (120 to 168 atoms): 100 to 140 s each on 16 vCPUs (AMD EPYC)."]}